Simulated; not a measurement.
{"material": "P4₂/nmc HfO₂(100) on Cmc2₁ Ge₂ON₂(110)", "family": "junctions of semiconductors and insulators", "design": {"substrate": "Ge2ON2", "film": "HfO2 P4_2/nmc", "fit": 1}, "method": "One abrupt interface between two stoichiometric slabs in vacuum, at 0 K, with the film strained to the substrate. Indices are on the axes of each space group's standard setting. Each crystal was relaxed beforehand in r²SCAN+rVV10 in VASP. The learned potential PET-MAD ranked its faces and endings, and with D3 chose the arrangement, and but for magnetic metals and some other magnets set the film's thinning and inner displacements and each slab's far face, which DFT holds as they are. r²SCAN+rVV10 in our DFT code (PAW, 480 eV, dipole correction) relaxed up to 6 Å on each side of the interface, and the same atoms of each slab alone, for up to three pairs of endings. The values are those of the pair with the highest work of separation less the cost of its two cuts, which is the potential's less what the bare slabs gain in DFT. Band edges are those of the unstrained bulk crystals in HSE06, plus any spin–orbit shift from r²SCAN in VASP, lined up by the atoms' potentials in each slab's middle, and followed to the interface along any field there.", "check_against_measurements": {"summary": "The valence offsets were compared with published measurements on 103 pairs, whatever face was measured, and the conduction offsets on 40, many of them derived from measured gaps. They were 0.91 and 0.93 eV off (root mean square). Half of the valence offsets were within 0.38 eV, but 19 missed by over 1 eV, and the worst by 3.9 eV. Sorted afterwards, those with a face that is said to be made neutral by a partly filled plane, or with a warning of a field, did no better than predicting no change, and those with a gap of over 6 eV were about 1.2 eV off. The work and the dipole are unchecked. About a fifth of the library was added after this comparison: most of its magnets, ordered alloys and semimetals, every crystal of over 24 atoms, and those with Pr, Nd or a noble gas.", "properties": {"valence offset": {"bar": "missed, with a mean error in a change of 0.92 eV, against a bar of 0.35 and 1.76 for predicting no change", "least_change_taken_as_resolved": "0.95 eV"}, "conduction offset": {"bar": "missed, with a mean error in a change of 0.70 eV, against a bar of 0.35 and 1.42 for predicting no change", "least_change_taken_as_resolved": "0.95 eV"}}}, "warnings": ["Nothing tests how far the two crystals would react in time, or whether this interface could be grown. Other faces, endings or oxygen contents can give very different values."], "substrate": {"formula": "Ge2ON2", "space_group": "Cmc2_1", "lattice_lengths_A": [9.301, 5.747, 5.109], "face": "(110)", "cells_in_the_ending": 1, "outer_planes_before_relaxing": "GeN, O at 0.4 Å, GeN at 1.4 Å, GeN at 1.9 Å", "on_the_relaxed_bare_face": "each element's outermost atom lies at a depth of 0.0 Å for N, 0.4 Å for Ge and 0.4 Å for O", "hse06_gap_eV": 4.46, "r2scan_rvv10_gap_without_spin_orbit_coupling_eV": 3.38, "spin_orbit_coupling_included": true, "bare_ionisation_energy_eV": 7.93, "bare_electron_affinity_eV": 3.47}, "film": {"formula": "HfO2", "space_group": "P4_2/nmc", "lattice_lengths_A": [3.564, 3.564, 5.152], "face": "(100)", "cells_in_the_ending": 1, "outer_planes_before_relaxing": "HfO₂, HfO₂ at 1.8 Å", "on_the_relaxed_bare_face": "each element's outermost atom lies at a depth of 0.0 Å for O and 0.3 Å for Hf", "note": "The lattice lengths are the unstrained crystal's, and the bare levels the strained film's.", "hse06_gap_eV": 6.3, "r2scan_rvv10_gap_without_spin_orbit_coupling_eV": 5.16, "spin_orbit_coupling_included": true, "bare_ionisation_energy_eV": 6.94, "bare_electron_affinity_eV": 0.64}, "fit": "3 cells of HfO₂(100) on 2 of Ge₂ON₂(110), with [001] along [001], in 55.9 Å² and 179 atoms; the film is strained by +2.2% and −0.8% in the plane and −0.9% along its normal", "values": {"valence_offset_eV": -1.02, "conduction_offset_eV": 0.82, "work_of_separation_J_per_m2": 2.15, "shortest_distance_across_A": 1.78, "interface_dipole_eV": -2.01, "alignment": "straddling (type I), with the lower conduction edge in Ge₂ON₂ and the higher valence edge in Ge₂ON₂"}, "standard_errors": {}, "definitions": {"valence_offset_eV": "The film's valence edge less the substrate's.", "conduction_offset_eV": "The film's conduction edge less the substrate's.", "work_of_separation_J_per_m2": "The energy to part the interface into two relaxed slabs, with the film still strained.", "shortest_distance_across_A": "The shortest distance between an atom of the substrate and one of the film.", "interface_dipole_eV": "How far joining raises the film's levels against the substrate's, from where a common vacuum level puts them."}, "search": ["the learned potential PET-MAD, with D3's dispersion, relaxed 32 placings, and has a work of separation of 2.08 J/m² for this one", "Ge₂ON₂ ends, before relaxing and in one cell of its face, in GeN, O at 0.4 Å, GeN at 1.4 Å, GeN at 1.9 Å", "HfO₂ ends, before relaxing and in one cell of its face, in HfO₂, HfO₂ at 1.8 Å"], "other_endings": [], "bonding": "shortest distance across 1.78 Å (O–Ge, the film's atom first); contacts within 1.17 times their covalent radii and 0.7 Å of both atoms' shortest: O–Ge 3.6 per nm² at 1.78–1.79 Å, Hf–N 3.6 per nm² at 2.18–2.20 Å", "structure": {"cell_A": [[5.109, 0.0, 0.0], [0.0, 10.934, 0.0], [0.0, 0.0, 51.2]], "symbols": "N Ge O N Ge Ge N O Ge N N Ge O N Ge Ge N O Ge N N Ge O N Ge Ge N O Ge N N Ge O N Ge Ge N O Ge N N Ge O N Ge Ge N O Ge N N Ge O N Ge Ge N O Ge N N Ge O N Ge Ge N O Ge N N Ge O N Ge Ge N O Ge N Hf O O Hf O O Hf O O Hf O O Hf O O Hf O O Hf O O Hf O O Hf O O Hf O O Hf O O Hf O O Hf O O Hf O O Hf O O Hf O O Hf O O Hf O O Hf O O Hf O O Hf O O Hf O O Hf O O Hf O O Hf O O Hf O O Hf O O Hf O O Hf O O Hf O O Hf O O Hf O O Hf O O", "substrate_atoms": 80, "positions_from_the_learned_potential_A": [[0.73, 2.43, 6.85], [2.36, 2.77, 7.28], [3.08, 4.34, 7.29], [3.35, 1.56, 8.13], [0.05, 1.74, 8.36], [2.57, 5.45, 8.6], [0.78, 0.11, 8.86], [0.38, 2.78, 9.77], [0.02, 4.46, 10.11], [3.33, 4.81, 10.13], [0.78, 4.81, 11.74], [2.57, 5.13, 11.76], [3.02, 1.32, 12.17], [3.33, 4.02, 13.01], [0.02, 4.19, 13.29], [2.57, 2.42, 13.47], [0.78, 2.59, 13.75], [0.46, 5.3, 14.58], [0.02, 1.48, 14.99], [3.33, 1.81, 15.02], [0.78, 1.79, 16.63], [2.57, 2.11, 16.65], [3.02, 3.77, 17.06], [3.33, 1.0, 17.9], [0.02, 1.17, 18.17], [2.57, 4.87, 18.36], [0.78, 5.04, 18.63], [0.46, 2.27, 19.47], [0.02, 3.93, 19.88], [3.34, 4.25, 19.88], [0.81, 4.23, 21.49], [2.58, 4.62, 21.5], [2.99, 0.78, 21.94], [3.37, 3.54, 22.74], [0.06, 3.67, 23.06], [2.63, 1.94, 23.22], [0.83, 2.08, 23.56], [0.62, 4.85, 24.23], [0.0, 0.97, 24.76], [3.39, 1.49, 24.78], [0.73, 7.9, 6.85], [2.36, 8.23, 7.28], [3.08, 9.81, 7.29], [3.35, 7.02, 8.13], [0.05, 7.2, 8.36], [2.57, 10.91, 8.6], [0.78, 5.57, 8.86], [0.38, 8.25, 9.77], [0.02, 9.93, 10.11], [3.33, 10.27, 10.13], [0.78, 10.28, 11.74], [2.57, 10.6, 11.76], [3.02, 6.79, 12.17], [3.33, 9.49, 13.01], [0.02, 9.66, 13.29], [2.57, 7.89, 13.47], [0.78, 8.06, 13.75], [0.46, 10.76, 14.58], [0.02, 6.95, 14.99], [3.33, 7.27, 15.02], [0.78, 7.26, 16.63], [2.57, 7.58, 16.65], [3.02, 9.23, 17.06], [3.33, 6.47, 17.9], [0.02, 6.64, 18.17], [2.57, 10.34, 18.36], [0.78, 10.5, 18.63], [0.46, 7.74, 19.47], [0.02, 9.4, 19.88], [3.33, 9.72, 19.92], [0.76, 9.77, 21.52], [2.56, 10.05, 21.56], [2.88, 6.33, 21.75], [3.28, 8.95, 22.87], [5.1, 9.12, 23.05], [2.54, 7.26, 23.21], [0.75, 7.54, 23.46], [0.33, 10.16, 24.47], [5.05, 6.42, 24.65], [3.25, 6.4, 24.63], [2.89, 5.82, 44.04], [4.0, 7.64, 44.35], [1.59, 7.63, 44.3], [0.28, 7.64, 42.76], [4.22, 5.81, 42.52], [1.62, 5.81, 42.5], [2.52, 5.82, 40.6], [3.44, 7.64, 40.59], [0.9, 7.63, 40.75], [5.0, 7.64, 38.94], [4.0, 5.81, 38.94], [1.43, 5.82, 38.94], [2.47, 5.81, 37.17], [3.48, 7.63, 37.17], [0.94, 7.63, 37.17], [5.0, 7.64, 35.4], [4.0, 5.81, 35.41], [1.43, 5.82, 35.4], [2.47, 5.81, 33.64], [3.48, 7.63, 33.64], [0.94, 7.63, 33.64], [5.0, 7.64, 31.87], [4.0, 5.81, 31.87], [1.43, 5.82, 31.87], [2.47, 5.76, 30.13], [3.47, 7.59, 30.06], [0.9, 7.82, 30.07], [4.94, 7.5, 28.31], [3.93, 5.7, 28.34], [1.38, 5.93, 28.39], [2.56, 5.69, 26.59], [3.32, 7.67, 26.92], [0.68, 6.83, 26.23], [2.89, 9.46, 44.04], [4.0, 0.35, 44.35], [1.59, 0.35, 44.3], [0.28, 0.35, 42.76], [4.22, 9.46, 42.52], [1.62, 9.46, 42.5], [2.52, 9.46, 40.6], [3.44, 0.35, 40.59], [0.9, 0.34, 40.75], [5.0, 0.35, 38.94], [4.0, 9.46, 38.94], [1.43, 9.46, 38.94], [2.47, 9.46, 37.17], [3.48, 0.34, 37.17], [0.94, 0.34, 37.17], [5.0, 0.35, 35.4], [4.0, 9.46, 35.41], [1.43, 9.46, 35.4], [2.47, 9.46, 33.64], [3.48, 0.34, 33.64], [0.94, 0.34, 33.64], [5.0, 0.35, 31.87], [4.0, 9.46, 31.87], [1.43, 9.46, 31.87], [2.44, 9.46, 30.11], [3.5, 0.39, 30.07], [0.94, 0.16, 30.1], [5.02, 0.47, 28.34], [3.98, 9.45, 28.43], [1.3, 9.48, 28.06], [2.68, 9.51, 26.74], [3.42, 0.35, 27.0], [0.83, 0.97, 26.33], [2.89, 2.17, 44.04], [4.0, 3.99, 44.35], [1.59, 3.99, 44.3], [0.28, 3.99, 42.76], [4.22, 2.17, 42.52], [1.62, 2.17, 42.5], [2.52, 2.17, 40.6], [3.44, 3.99, 40.59], [0.9, 3.99, 40.75], [5.0, 3.99, 38.94], [4.0, 2.17, 38.94], [1.43, 2.17, 38.94], [2.47, 2.17, 37.17], [3.48, 3.99, 37.17], [0.94, 3.98, 37.17], [5.0, 3.99, 35.4], [4.0, 2.17, 35.41], [1.43, 2.17, 35.4], [2.47, 2.17, 33.64], [3.48, 3.99, 33.64], [0.94, 3.98, 33.64], [5.0, 3.99, 31.87], [4.0, 2.17, 31.87], [1.43, 2.17, 31.87], [2.5, 2.22, 30.15], [3.46, 4.0, 30.25], [0.93, 4.01, 30.07], [0.05, 4.02, 28.16], [3.99, 2.31, 28.36], [1.42, 2.05, 28.43], [2.64, 2.3, 26.67], [3.8, 4.02, 26.48], [1.36, 3.95, 26.68]], "relaxed_positions_A": [[0.73, 2.43, 6.85], [2.36, 2.77, 7.28], [3.08, 4.34, 7.29], [3.35, 1.56, 8.13], [0.05, 1.74, 8.36], [2.57, 5.45, 8.6], [0.78, 0.11, 8.86], [0.38, 2.78, 9.77], [0.02, 4.46, 10.11], [3.33, 4.81, 10.13], [0.78, 4.81, 11.74], [2.57, 5.13, 11.76], [3.02, 1.32, 12.17], [3.33, 4.02, 13.01], [0.02, 4.19, 13.29], [2.57, 2.42, 13.47], [0.78, 2.59, 13.75], [0.46, 5.3, 14.58], [0.02, 1.48, 14.99], [3.33, 1.81, 15.02], [0.78, 1.79, 16.63], [2.57, 2.11, 16.65], [3.02, 3.77, 17.06], [3.33, 1.0, 17.9], [0.02, 1.17, 18.17], [2.57, 4.87, 18.36], [0.78, 5.04, 18.63], [0.46, 2.27, 19.47], [0.02, 3.93, 19.88], [3.34, 4.25, 19.89], [0.8, 4.22, 21.49], [2.58, 4.61, 21.5], [3.01, 0.76, 21.96], [3.37, 3.53, 22.75], [0.05, 3.66, 23.06], [2.63, 1.93, 23.24], [0.83, 2.07, 23.57], [0.64, 4.85, 24.23], [-0.0, 0.96, 24.77], [3.37, 1.47, 24.81], [0.73, 7.9, 6.85], [2.36, 8.23, 7.28], [3.08, 9.81, 7.29], [3.35, 7.02, 8.13], [0.05, 7.2, 8.36], [2.57, 10.91, 8.6], [0.78, 5.57, 8.86], [0.38, 8.25, 9.77], [0.02, 9.93, 10.11], [3.33, 10.27, 10.13], [0.78, 10.28, 11.74], [2.57, 10.6, 11.76], [3.02, 6.79, 12.17], [3.33, 9.49, 13.01], [0.02, 9.66, 13.29], [2.57, 7.89, 13.47], [0.78, 8.06, 13.75], [0.46, 10.76, 14.58], [0.02, 6.95, 14.99], [3.33, 7.27, 15.02], [0.78, 7.26, 16.63], [2.57, 7.58, 16.65], [3.02, 9.23, 17.06], [3.33, 6.47, 17.9], [0.02, 6.64, 18.17], [2.57, 10.34, 18.36], [0.78, 10.5, 18.63], [0.46, 7.74, 19.47], [0.02, 9.4, 19.88], [3.33, 9.72, 19.92], [0.76, 9.76, 21.52], [2.56, 10.04, 21.56], [2.9, 6.32, 21.76], [3.28, 8.94, 22.87], [5.1, 9.11, 23.05], [2.54, 7.26, 23.22], [0.75, 7.53, 23.47], [0.35, 10.16, 24.46], [5.05, 6.41, 24.65], [3.25, 6.4, 24.65], [2.88, 5.81, 44.05], [3.99, 7.63, 44.36], [1.59, 7.63, 44.31], [0.28, 7.63, 42.77], [4.22, 5.81, 42.53], [1.62, 5.81, 42.51], [2.51, 5.81, 40.61], [3.43, 7.63, 40.6], [0.9, 7.63, 40.76], [5.0, 7.63, 38.95], [3.99, 5.81, 38.95], [1.42, 5.81, 38.95], [2.46, 5.8, 37.18], [3.47, 7.62, 37.18], [0.93, 7.62, 37.18], [5.0, 7.63, 35.42], [3.99, 5.81, 35.42], [1.42, 5.81, 35.41], [2.46, 5.8, 33.65], [3.47, 7.62, 33.65], [0.93, 7.62, 33.65], [5.0, 7.63, 31.88], [3.99, 5.81, 31.89], [1.42, 5.81, 31.88], [2.46, 5.75, 30.14], [3.46, 7.58, 30.08], [0.9, 7.79, 30.08], [4.93, 7.49, 28.32], [3.92, 5.68, 28.38], [1.37, 5.92, 28.4], [2.56, 5.68, 26.61], [3.3, 7.66, 26.96], [0.66, 6.8, 26.25], [2.88, 9.45, 44.05], [3.99, 0.34, 44.36], [1.59, 0.34, 44.31], [0.28, 0.34, 42.77], [4.22, 9.45, 42.53], [1.62, 9.45, 42.51], [2.51, 9.45, 40.61], [3.43, 0.34, 40.6], [0.9, 0.34, 40.76], [5.0, 0.34, 38.95], [3.99, 9.45, 38.95], [1.42, 9.45, 38.95], [2.46, 9.45, 37.18], [3.47, 0.34, 37.18], [0.93, 0.33, 37.18], [5.0, 0.34, 35.42], [3.99, 9.45, 35.42], [1.42, 9.45, 35.41], [2.46, 9.45, 33.65], [3.47, 0.34, 33.65], [0.93, 0.33, 33.65], [5.0, 0.34, 31.88], [3.99, 9.45, 31.89], [1.42, 9.45, 31.88], [2.44, 9.45, 30.12], [3.5, 0.38, 30.09], [0.94, 0.18, 30.12], [5.02, 0.46, 28.35], [3.99, 9.44, 28.43], [1.3, 9.47, 28.09], [2.68, 9.5, 26.79], [3.41, 0.35, 27.04], [0.81, 0.97, 26.35], [2.88, 2.16, 44.05], [3.99, 3.98, 44.36], [1.59, 3.98, 44.31], [0.28, 3.98, 42.77], [4.22, 2.16, 42.53], [1.62, 2.16, 42.51], [2.51, 2.17, 40.61], [3.43, 3.99, 40.6], [0.9, 3.98, 40.76], [5.0, 3.98, 38.95], [3.99, 2.16, 38.95], [1.42, 2.16, 38.95], [2.46, 2.16, 37.18], [3.47, 3.98, 37.18], [0.93, 3.98, 37.18], [5.0, 3.98, 35.42], [3.99, 2.16, 35.42], [1.42, 2.16, 35.41], [2.46, 2.16, 33.65], [3.47, 3.98, 33.65], [0.93, 3.98, 33.65], [5.0, 3.98, 31.88], [3.99, 2.16, 31.89], [1.42, 2.16, 31.88], [2.5, 2.21, 30.16], [3.44, 3.99, 30.28], [0.93, 4.0, 30.09], [0.05, 4.01, 28.17], [3.99, 2.31, 28.39], [1.42, 2.05, 28.44], [2.65, 2.3, 26.69], [3.81, 4.01, 26.49], [1.36, 3.94, 26.68]], "largest_force_eV_per_A": 0.065}, "run_times": ["structure search with the learned potential PET-MAD and D3 (179 atoms): 564 s on 16 vCPUs (AMD EPYC).", "r²SCAN+rVV10 potentials and edges of a bulk crystal in our DFT code, 2 runs (6 to 10 atoms): 4 to 5 s each on 16 vCPUs (AMD EPYC).", "HSE06 band edges of a bulk crystal in our DFT code, 2 runs (6 to 10 atoms): 7 to 33 s each on 16 vCPUs (AMD EPYC).", "r²SCAN+rVV10 relaxation of a slab in our DFT code, 3 runs (80 to 179 atoms): 64 to 644 s each on 16 vCPUs (AMD EPYC, Intel Xeon).", "r²SCAN+rVV10 single point of a slab in our DFT code, 3 runs (80 to 179 atoms): 34 to 149 s each on 16 vCPUs (AMD EPYC)."]}